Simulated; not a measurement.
{"series": "Adsorption of compounds of Ga on a free monolayer of MoS₂", "what_changes": "the ligands", "about": "These values are gathered from the members' own records, and the series may have further members that aren't given here. A pair of members is compared in the methods that have both. The methods disagree on it if two put it in opposite orders, each by more than any stated margin, and it's otherwise too close to tell if one is within that margin. Signs are counted likewise. A percentage is null where the mean size is within the margin. Agreement between methods doesn't show that they're right.", "quantities": [{"quantity": "adsorption energy, in eV", "methods_and_checks": ["Plane-wave PAW DFT, with one adsorbate in a periodic slab's cell. A learned potential proposed the poses, r²SCAN+rVV10 relaxed the best, and the other functionals took its lowest structure, which they relaxed again on metals and left as it was elsewhere, so another form may be lower in them. Each value is for the lowest structure found in which the adsorbate stays whole, counted from the clean slab and the free adsorbate, and is negative for binding. A member that reacted in every start, or in effect in its lowest structure, is missing. Reactions weren't searched for and no barrier was calculated, so a member with no remark on a lower product may be only metastable too. Members can also differ in their cell, as each one's coverage shows, and unlike surfaces in their slab's thickness and in how fully they're ended."], "members": [{"member": "GaCl3", "note": "0.7 per nm²; Ga bonded to the surface's S at 2.62 Å; counted from the monomer, though its vapour can be largely dimers; its class is unchecked against measurements", "r²SCAN+rVV10": -0.66, "rev-vdW-DF2": -0.6, "RPBE-D3": -0.69, "HSE06-D3": -0.96, "ωB97M-V": -0.7}, {"member": "GaMe3", "note": "0.7 per nm²; no bond to the surface; its class is unchecked against measurements", "r²SCAN+rVV10": -0.49, "rev-vdW-DF2": -0.47, "RPBE-D3": -0.54, "HSE06-D3": -0.72, "ωB97M-V": -0.57}, {"member": "GaEt3", "note": "0.7 per nm²; no bond to the surface; its class is unchecked against measurements", "r²SCAN+rVV10": -0.72, "rev-vdW-DF2": -0.7, "RPBE-D3": -0.8, "HSE06-D3": -1.03, "ωB97M-V": -0.87}], "agreement": {"margin": 0.05, "all methods": {"on_each_member's_sign": {"agree": 3, "disagree": 0}, "on_each_pair's_order": {"agree": 3, "disagree": 0}}, "rev-vdW-DF2 against r²SCAN+rVV10": {"on_each_member's_sign": {"agree": 3, "disagree": 0}, "on_each_pair's_order": {"agree": 3, "disagree": 0}, "mean_difference": 0.0333, "mean_absolute_difference_as_percent_of_the_mean_size": 5.3, "mean_absolute_difference_in_changes_between_members_as_percent_of_their_mean_size": 17.4}, "RPBE-D3 against r²SCAN+rVV10": {"on_each_member's_sign": {"agree": 3, "disagree": 0}, "on_each_pair's_order": {"agree": 3, "disagree": 0}, "mean_difference": -0.0533, "mean_absolute_difference_as_percent_of_the_mean_size": 8.6, "mean_absolute_difference_in_changes_between_members_as_percent_of_their_mean_size": 21.7}, "HSE06-D3 against r²SCAN+rVV10": {"on_each_member's_sign": {"agree": 3, "disagree": 0}, "on_each_pair's_order": {"agree": 3, "disagree": 0}, "mean_difference": -0.28, "mean_absolute_difference_as_percent_of_the_mean_size": 44.9, "mean_absolute_difference_in_changes_between_members_as_percent_of_their_mean_size": 34.8}, "ωB97M-V against r²SCAN+rVV10": {"on_each_member's_sign": {"agree": 3, "disagree": 0}, "on_each_pair's_order": {"agree": 3, "disagree": 0}, "mean_difference": -0.09, "mean_absolute_difference_as_percent_of_the_mean_size": 14.4, "mean_absolute_difference_in_changes_between_members_as_percent_of_their_mean_size": 47.8}}}]}